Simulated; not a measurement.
{"property": "segregation of a dopant, solute or vacancy to a planar fault", "host": "Ge", "host_structure": "hexagonal-diamond", "fault": "I3 (T2) stacking fault on (0 0 0 1)", "guest": "Zr on a site of Ge, neutral", "series": ["Guests on sites of Ge at the I3 (T2) stacking fault on (0 0 0 1) in hexagonal-diamond Ge"], "definition": "A segregation energy is that of the cell with the guest at a site, less that with it at the reference, 11.9 Å from the fault's middle. A negative one means that the fault binds the guest. The record is for this charge alone, which needn't be the stable one.", "method": "r²SCAN in VASP 6.6.1, with plane waves and PAW, in a fixed periodic cell of 192 sites, in which the faults lie 26 Å apart and the guest 13.9 Å from its images. The learned potential PET-MAD, which knows no charge, relaxed 24 starts, with the guest or its neighbours pushed off each site. r²SCAN relaxed every atom, from each ideal site and from a form off it, and from six pushes of the guest or a neighbour, shaken and without symmetry. It took the PAW files Ge and Zr_sv, and our own optimiser moved the atoms. Any Bader charges are critic2's, on VASP's grid, and any moments are within the PAW spheres. The plane waves had a cutoff of 350 eV, with Gaussian smearing of 0.01 eV, and energies are taken to zero width. The k-mesh was 2×2×1, shifted off Γ. Each final structure was run with and without spin, unless it had closed shells and a gap of over 0.4 eV, and the lower state kept. HSE06 and PBEsol repeated the main sites as single points on r²SCAN's structures, at 350 and 350 eV. The structures were scaled by 1.004 for PBEsol, which brings the pure host to that functional's own volume. HSE06 began from r²SCAN's spin, at the one k-point (¼, ¼, ¼) and with a coarser grid for the orbitals, and its energies add r²SCAN's change from those to its own mesh and grid. There is no spin–orbit coupling, and no vibration or temperature. Neighbours are listed out to 2.99 Å, or to 1.22 times the nearest one's distance if that is more. The clean fault's and the perfect crystal's values are from smaller cells, with their own meshes and cutoffs.", "known_errors": "No segregation energy has been checked against a measurement. Wider or longer cells moved ten guests' energies by 0.003 eV (3%) on average, and at most by 0.019. A search with about three times the starts, and harder shakes, changed one of 32 cases drawn at random by over 0.01 eV: an interstitial H, by 0.08. None of those guests had a lone pair. Any checks and tests that are quoted were made in another program, our DFT code, on like cells. On 33 cases in semiconductors, the two programs' segregation energies differed on average by 0.005 eV (2%) in r²SCAN and 0.004 (2%) in HSE06, and at most by 0.04 of 1.5 eV.", "doubts": ["Some of these results are doubtful; see the notes after them."], "segregation_energy_on_the_site_nearest_the_fault's_middle_eV": {"r2SCAN": 0.338, "HSE06": 0.337, "PBEsol": 0.612}, "agreement": "The methods agree on the sign. They span 0.275, or 64% of their mean size.", "lowest_site_near_the_fault": {"height_ang": -4.52, "segregation_energy_eV": {"r2SCAN": -0.005, "HSE06": -0.005, "PBEsol": -0.002}}, "sites": [{"height_ang": -1.24, "segregation_energy_eV": {"r2SCAN": 0.338, "HSE06": 0.337, "PBEsol": 0.612}, "r2SCAN": {"without_the_guest": {"stacking": "hexagonal", "neighbours_ang": "3 Ge at 2.453, 1 Ge at 2.477"}, "neighbours_ang": "1 Ge at 2.607, 3 Ge at 2.622", "move_off_the_site_ang": 0.04, "bader_charge_e": 1.5, "gap_on_a_mesh_that_misses_the_band_edges_eV": 0.7}}, {"height_ang": -2.07, "segregation_energy_eV": {"r2SCAN": 0.0, "HSE06": 0.0, "PBEsol": 0.004}, "r2SCAN": {"without_the_guest": {"stacking": "cubic", "neighbours_ang": "4 Ge at 2.453"}, "neighbours_ang": "3 Ge at 2.579, 1 Ge at 2.960, 1 Ge at 3.004", "move_off_the_site_ang": 1.08, "bader_charge_e": 1.4, "gap_on_a_mesh_that_misses_the_band_edges_eV": 0.68}}, {"height_ang": -4.52, "segregation_energy_eV": {"r2SCAN": -0.005, "HSE06": -0.005, "PBEsol": -0.002}, "r2SCAN": {"without_the_guest": {"stacking": "cubic", "neighbours_ang": "4 Ge at 2.453"}, "neighbours_ang": "3 Ge at 2.580, 1 Ge at 2.957, 1 Ge at 3.000", "move_off_the_site_ang": 1.08, "bader_charge_e": 1.4, "gap_on_a_mesh_that_misses_the_band_edges_eV": 0.72}}, {"height_ang": -5.35, "segregation_energy_eV": {"r2SCAN": 0.326}, "r2SCAN": {"without_the_guest": {"stacking": "hexagonal", "neighbours_ang": "3 Ge at 2.453, 1 Ge at 2.474"}, "neighbours_ang": "1 Ge at 2.602, 3 Ge at 2.622", "move_off_the_site_ang": 0.03, "bader_charge_e": 1.5, "gap_on_a_mesh_that_misses_the_band_edges_eV": 0.71}}, {"height_ang": -11.12, "segregation_energy_eV": {"r2SCAN": 0.006}, "r2SCAN": {"without_the_guest": {"stacking": "hexagonal", "neighbours_ang": "3 Ge at 2.454, 1 Ge at 2.472"}, "neighbours_ang": "3 Ge at 2.580, 1 Ge at 2.938, 1 Ge at 3.067", "move_off_the_site_ang": 1.1, "bader_charge_e": 1.4, "gap_on_a_mesh_that_misses_the_band_edges_eV": 0.73}}, {"height_ang": 11.95, "role": "the reference", "stands_at_eV": 0.0, "r2SCAN": {"without_the_guest": {"stacking": "hexagonal", "neighbours_ang": "3 Ge at 2.454, 1 Ge at 2.472"}, "neighbours_ang": "3 Ge at 2.580, 1 Ge at 2.936, 1 Ge at 3.070", "move_off_the_site_ang": 1.1, "bader_charge_e": 1.4, "gap_on_a_mesh_that_misses_the_band_edges_eV": 0.7}}], "change_in_the_fault's_energy_for_each_percent_of_those_sites_mJ_per_m2": {"about": "It's an estimate for dilute guests spread at random, with no segregation. One part sums the energies on the 8 atomic planes of Ge nearest the fault, and is uncertain by about 0.6, from the reference alone. The other is from the fault's own stress, as each per cent changes the lattice by +0.077%, taken as alike along all axes.", "r2SCAN": 14.5, "its_parts": {"from_the_sites": 15.2, "from_the_lattice": -0.7}}, "relaxation_volume_at_the_reference_from_the_cell's_pressure_r2SCAN_ang3": 5.3, "clean_fault_r2SCAN": {"energy_mJ_per_m2": -93.2, "expansion_along_the_normal_ang": -0.052, "volume_for_each_site_ang3": 22.84}, "perfect_crystal_r2SCAN": {"space_group": "P6_3/mmc (194)", "unstrained_cell_to_which_the_indices_refer": {"a_ang": 4.0, "b_ang": 4.0, "c_ang": 6.608, "alpha": 90.0, "beta": 90.0, "gamma": 120.0}, "bulk_modulus_at_fixed_shape_and_sites_GPa": 74, "unstrained_gap_on_its_own_denser_mesh_eV": 0.1}, "structures_r2SCAN": {"about": "The atoms are those nearest the guest, in Å from it, with z along the fault's normal.", "cell_ang": [[11.999, -6.927, 0.0], [0.0, 13.855, 0.0], [0.0, 0.0, 26.379]], "at_a_height_of_-1.24_ang": ["Zr 0.000 0.000 0.000", "Ge 0.003 0.001 2.607", "Ge 0.003 2.451 -0.931", "Ge 2.124 -1.224 -0.931", "Ge -2.122 -1.227 -0.933", "Ge -4.040 -0.006 -0.041", "Ge -2.026 -3.497 -0.041", "Ge 2.017 3.504 -0.040", "Ge -2.013 3.506 -0.041", "Ge 4.044 -0.006 -0.040", "Ge 2.030 -3.497 -0.041", "Ge -2.021 -1.168 3.317", "Ge 0.003 2.340 3.316", "Ge 2.029 -1.168 3.317", "Ge -2.031 -1.173 -3.367", "Ge 0.002 2.346 -3.366", "Ge 2.033 -1.172 -3.366"], "at_the_reference": ["Zr 0.000 0.000 0.000", "Ge 2.210 1.276 0.382", "Ge -0.003 -2.551 0.382", "Ge -2.211 1.274 0.382", "Ge -0.002 -0.001 -2.936", "Ge -0.002 -0.001 3.070", "Ge 2.068 1.195 -2.116", "Ge -0.002 -2.394 -2.117", "Ge -2.074 1.196 -2.116", "Ge 4.106 -0.017 1.143", "Ge 2.038 3.566 1.143", "Ge 2.065 -3.553 1.142", "Ge -2.071 -3.550 1.142", "Ge -4.110 -0.018 1.142", "Ge -2.044 3.566 1.142"]}, "notes_on_the_results": {"doubts": ["The lowest form found isn't the same at every site, so a lower one may have been missed at some.", "Every method takes the structures that r²SCAN prefers. At one or more sites, PBEsol probably prefers another form, so from its own lowest structures its energies would differ.", "The guest or a neighbour lies off its site at the reference, and some sites have another form or direction, which feels its images differently. In five such cases, our DFT code's r²SCAN energies in a cell with twice the sites differed by 0.01 to 0.04 eV (2 to 28%) at the main site, and by up to 0.09 eV at others."]}, "run_times": ["r²SCAN relaxation of the perfect crystal, in VASP (4 atoms): 275 s on 16 vCPUs (AMD EPYC).", "r²SCAN relaxation of a fault, with single points of it and of the perfect crystal, in VASP (16 atoms): 257 s on 32 vCPUs (AMD EPYC).", "a search of a guest's sites and forms on the learned potential PET-MAD (192 atoms): 165 s on 16 vCPUs (AMD EPYC).", "r²SCAN runs of the wide cell without a guest, in VASP, 2 runs (192 atoms): 609 to 2,757 s each on 32 vCPUs (AMD EPYC).", "r²SCAN relaxation and single point of a guest at one site, in VASP, 48 runs (192 atoms): 1,006 to 6,283 s each on 32 vCPUs (AMD EPYC, Intel Xeon).", "HSE06 single points on r²SCAN's structures, in VASP, 4 runs (192 atoms): 2,125 to 2,619 s each on 32 vCPUs (AMD EPYC).", "PBEsol search for the perfect crystal's volume, in VASP (4 atoms): 21 s on 16 vCPUs (AMD EPYC).", "PBEsol single points on r²SCAN's structures, in VASP, 4 runs (192 atoms): 957 to 1,329 s each on 32 vCPUs (AMD EPYC)."]}